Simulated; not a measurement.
{"film": "amorphous Ga–Zn oxide (Ga:Zn = 1:5)", "defect": "one Cl in place of an O", "series": "Cl atoms in place of O in amorphous Ga–Zn oxide (Ga:Zn = 1:5), from site to site", "method": "Plane-wave PAW DFT in our DFT code, at the one k-point (¼, ¼, ¼) and at the film's own fixed lattice. r²SCAN found the structures, with the middle of a smooth cutoff at 330 eV in the searches and then at 540 eV. HSE06, DD-PBE0 and HISS are single points at those structures, at 510 eV. DD-PBE0 has 1/ε∞ = 0.288 of exact exchange, by the film's calculated ε∞, and HISS is a double range-separated hybrid. An even number of electrons was relaxed without spin, and then tested for a lower magnetic state in r²SCAN, but not in the hybrids. \"HSE06, relaxed\" is no single point, but has each structure converged again in HSE06. At each charge DFT relaxed starting structures about the site. Where a first round of those gave a form of the wanted sort, with an even number of electrons, a learned potential proposed more. The lowest form of that sort was taken, which needn't be the lowest in the cell. Where hops were searched, it then settled, step by step, into any lower minimum that it reaches with its charge kept, either over less than 0.2 eV or, if that minimum is no hop away, by a way no higher than its lowest hop. The film wasn't annealed about it. At +1 it's the ion Cl⁻ at the chosen O's site, or within 2.5 Å of it. At −1, r²SCAN searched for a form that traps two further electrons on metals, of which one lies within 4.2 Å of that site or of the ion. Where there is none, or the level (+1/−1) lies over the conduction edge, it's a shallow donor as far as this search shows, and any such trap is at most metastable. Its starts had the ion at or beside its site, so that form and level are for an ion that has had no time to diffuse away. Parting into a neutral vacancy and a distant ion is often lower, and is estimated apart, where both were calculated. That adds the vacancy's formation energy to that of the added ion that is its cell's lowest in r²SCAN, with no interaction or barrier. Charge 0 wasn't searched, since all three traps of one electron that we tested gave it to the band in a larger cell. A hop moves the defect by over 1.5 Å, or changes which anions are bonded to each other. It keeps its charge all the way, and in r²SCAN has a barrier back of at least 0.15 eV. Ways on which the charge leaves for a band weren't aimed at, and don't count. A move of under 2.5 Å counts only if the ion both loses a metal and gains one. Changing places with an O was hardly searched. A hop may only cross the void that it's in, and leaving that can take several times as much, so the lowest doesn't show how mobile it is. Its hops were aimed at places between the film's atoms. Most leave its own site vacant, though an O may move in. Those by way of a second vacancy, which may be far lower, weren't searched. A hop's barrier is r²SCAN's highest saddle over the start, with no zero-point energy or correction for images. Where it has several, those within 0.1 eV of that one were tested too, and some lower ones, as where its prefactor is large. Its rate adds the waiting time over any of them that lengthens the wait by a quarter or more in some method. An untested one may still be the slowest. A rate is along that one way, and counts no time in any minimum but the start. A hop's end may fall further. A single hop may be undone, so these aren't the activation energies of diffusion. Climbing-image nudged elastic bands (NEBs) ran towards the likeliest neighbouring minima. A saddle was sought at each hump, and any that converged was relaxed down both sides, until saddles, or NEBs with no hump, joined the two ends, or a few rounds had run. The lowest hops found are given, with each sort of end in turn. Rates are from harmonic transition-state theory with quantum modes and no thermal expansion, times Skodje and Truhlar's tunnelling factor for a parabolic barrier. A prefactor is one saddle's rate divided by exp(−barrier/kT), so it includes the zero-point energy, which the barrier leaves out. Every method's rate has r²SCAN's prefactor, in which any other mode within 15 cm⁻¹ of zero counts as 15. The modes are the whole cell's, at the lower cutoff. Structures and charges are r²SCAN's. A way that was still unjoined after a few rounds of NEBs was dropped, unless those put it under every joined hop, in which case more were run. In, Ga and Zn count as bonded to O, F or N within 2.65, 2.35 and 2.5 Å, and to Cl within 0.35 more. Two anions are bonded within 2.1 Å, or 2.3 with Cl. A metal's count of O leaves out an added O₂. Its bond to O is broken or made if it passes that length by 0.15 Å on both sides.", "film's_making": "The film is modelled by 7 cubic, periodic and stoichiometric cells of 150 atoms, with no surface and no hydrogen of their own. A learned potential cooled each from a melt, at 30 K/ps from 1,900 to 700 K, at no pressure. Most compositions were cooled more slowly, but those like this one then tend to crystallise. 1 more of this film's cells was dropped for beginning to crystallise. r²SCAN relaxed the cells to zero pressure, though a cube keeps a shear stress of about 1 GPa, and aged them: it put a vacancy (neutral, and +2) or a proton at each O, or a hydride beside each metal atom, relaxed, undid that and relaxed again, and kept any form that was over 0.04 eV lower with no O–O or metal–metal bond. A wider search can still find lower ones. A sputtered or ALD film isn't made so, and its structure may differ.", "known_errors": "At 14 sites of seven such defects in two compositions, r²SCAN's search was repeated with about twice the starts and paths. Two, of F and Cl in an O's place, found lower starts and hadn't ended. Of the others' 14 lowest barriers, eight stayed within 0.05 eV, and six fell, by 3 to 23%, so a lower hop is often missed. Converged again in cells four times as large, in r²SCAN at the lower cutoff, 13 barriers moved by 0.06 eV (root mean square; 4% of their mean), and one of them by about 20%. Another, which moves 26 atoms, didn't converge there. At the same structures, 94 r²SCAN barriers, none of them O₂'s, differed in VASP by 0.05 eV (root mean square; 4% of their mean), and the oxide ion's by 9%. Against the RPA at the same structures, 131 barriers of F, Cl, N₂ and the oxide ion differed by 8% in r²SCAN, 4% in HSE06, 5% in DD-PBE0 and 14% in HISS (root mean squares, over their mean of 1.3 eV). These defects' prefactors weren't tested, and nor was the harmonic approximation.", "lab_check": "We know of no measured barrier or rate that is surely this defect's, so these values are unchecked.", "cell": {"atoms": "Ga12 Zn60 O78", "side_Å": 12.29, "film's_density_g/cm³": 5.27}, "site": "cell 7, site 147 (Zn4), an O that was chosen at random, apart from its cell's others", "charges": [{"charge": "+1", "start": {"it_is": "a chloride ion", "its_anions": [{"atom": "Cl", "its_metals_(and_how_many_O_each_has)": "Zn at 2.36 Å (3 O), Zn at 2.49 Å (3 O), Zn at 2.52 Å (3 O), Zn at 2.54 Å (3 O)", "Bader_charge_e": -0.66}]}, "search": "18 relaxations at neighbouring places, 17 NEBs and 8 saddles, some of which may be the same", "hops": [{"hop": "Cl moves to another place", "its_move_Å": 4.14, "its_metals": {"kept": "Zn", "lost": "Zn3", "gained": "Zn3"}, "from_its_site_at_the_start_and_the_end_Å": [0.1, 4.1], "an_O_ends_within_1_Å_of_where_it_was": false, "saddles_on_the_way": 6, "film's_change": {"furthest_move": "Cl by 4.14 Å", "move_over_0.5_Å": "1 Cl, 12 O and 4 Zn", "bonds_broken": "11 Zn–O", "bonds_made": "8 Zn–O"}, "saddle": {"its_unstable_mode_moves_most": "Cl", "its_anions": [{"atom": "Cl", "its_metals_(and_how_many_O_each_has)": "Zn at 2.32 Å (3 O), Zn at 2.63 Å (4 O), Zn at 2.73 Å (4 O)", "Bader_charge_e": -0.68}], "atoms_within_3.5_Å_of_the_moving_Cl_xyz": "Cl 0.00 0.00 0.00; Zn -1.79 1.45 0.23; Zn 2.58 -0.35 0.35; Zn 0.92 2.23 -1.27; O 2.34 0.88 -1.26; O -2.42 -0.06 1.43; Ga 1.62 -0.39 -2.38; Zn -1.22 -1.24 2.35; O 1.57 -2.03 -1.46; Zn 0.93 -2.85 0.22; O -0.99 2.66 -1.07; O -0.55 -2.77 1.39; O 2.06 -1.80 1.58; O 0.14 -0.30 3.38; O 0.13 -0.11 -3.42", "imaginary_wavenumber_cm⁻¹": 67}, "end": {"it_is": "a chloride ion", "its_anions": [{"atom": "Cl", "its_metals_(and_how_many_O_each_has)": "Zn at 2.35 Å (3 O), Zn at 2.48 Å (3 O), Zn at 2.59 Å (4 O), Zn at 2.72 Å (3 O)", "Bader_charge_e": -0.67}]}, "end_over_the_start_eV": {"r²SCAN": 1.31, "HSE06": 1.37, "DD-PBE0": 1.36, "HISS": 1.27, "HSE06, relaxed": 1.36}, "barrier_eV": {"r²SCAN": 2.32, "HSE06": 2.43, "DD-PBE0": 2.44, "HISS": 2.48, "HSE06, relaxed": 2.43}, "barrier's_range_across_methods": {"eV": 0.16, "percent_of_their_mean": 7}, "zero-point_change_eV": -0.03, "rates": {"100 °C": {"prefactor_THz": 610.0, "log10_of_the_rate_per_second": {"r²SCAN": -16.6, "HSE06": -18.0, "DD-PBE0": -18.2, "HISS": -18.8, "HSE06, relaxed": -18.0}, "range_in_decades": 2.2}, "250 °C": {"prefactor_THz": 640.0, "log10_of_the_rate_per_second": {"r²SCAN": -7.6, "HSE06": -8.6, "DD-PBE0": -8.7, "HISS": -9.1, "HSE06, relaxed": -8.6}, "range_in_decades": 1.5}, "400 °C": {"prefactor_THz": 650.0, "log10_of_the_rate_per_second": {"r²SCAN": -2.6, "HSE06": -3.4, "DD-PBE0": -3.5, "HISS": -3.8, "HSE06, relaxed": -3.3}, "range_in_decades": 1.2}}, "notes": ["Much of the cell rearranges on the way, so its barrier and prefactor may depend strongly on the cell's size."]}]}], "note_on_the_runs": "A run of rough relaxations has up to four, with the time of all and the steps of the longest.", "run_times": ["rough r²SCAN relaxations of a search, in our DFT code, 5 runs (150 atoms): 277 to 970 s each on 4 vCPUs (AMD EPYC, AMD EPYC 9755, Intel Xeon).", "rough r²SCAN bands, with their saddles and descents, in our DFT code, 17 runs (150 atoms): 174 to 2,100 s each on 4 vCPUs (AMD EPYC, AMD EPYC 9755, Intel Xeon).", "r²SCAN saddle search and single point, in our DFT code (150 atoms): 341 s on 8 vCPUs (Intel Xeon).", "single points in HSE06, DD-PBE0, HISS, with the search for lower states, in our DFT code, 2 runs (150 atoms): 44 to 45 s each on one H100.", "HSE06 saddle search and single point, in our DFT code (150 atoms): 24 s on one H100.", "r²SCAN relaxation and single point, in our DFT code (150 atoms): 218 s on 8 vCPUs (AMD EPYC 9755).", "HSE06 relaxation and single point, in our DFT code (150 atoms): 20 s on one H100.", "the whole cell's rough r²SCAN force constants, by finite differences, in our DFT code, 2 runs (150 atoms): 154 to 156 s each on one H100."]}